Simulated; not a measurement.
{"material": "Pnma LaGaO₃(110) on Fm-3m Li₂O(111)", "family": "junctions of semiconductors and insulators", "design": {"substrate": "Li2O", "film": "LaGaO3", "fit": 1}, "method": "One abrupt interface between two stoichiometric slabs in vacuum, at 0 K, with the film strained to the substrate. Indices are on the axes of each space group's standard setting. Each crystal was relaxed beforehand in r²SCAN+rVV10 in VASP. The learned potential PET-MAD ranked its faces and endings, and with D3 chose the arrangement, and but for magnetic metals and some other magnets set the film's thinning and inner displacements and each slab's far face, which DFT holds as they are. r²SCAN+rVV10 in our DFT code (PAW, 480 eV, dipole correction) relaxed up to 6 Å on each side of the interface, and the same atoms of each slab alone, for up to three pairs of endings. The values are those of the pair with the highest work of separation less the cost of its two cuts, which is the potential's less what the bare slabs gain in DFT. Band edges are those of the unstrained bulk crystals in HSE06, plus any spin–orbit shift from r²SCAN in VASP, lined up by the atoms' potentials in each slab's middle, and followed to the interface along any field there.", "check_against_measurements": {"summary": "The valence offsets were compared with published measurements on 103 pairs, whatever face was measured, and the conduction offsets on 40, many of them derived from measured gaps. They were 0.91 and 0.93 eV off (root mean square). Half of the valence offsets were within 0.38 eV, but 19 missed by over 1 eV, and the worst by 3.9 eV. Sorted afterwards, those with a face that is said to be made neutral by a partly filled plane, or with a warning of a field, did no better than predicting no change, and those with a gap of over 6 eV were about 1.2 eV off. The work and the dipole are unchecked. About a fifth of the library was added after this comparison: most of its magnets, ordered alloys and semimetals, every crystal of over 24 atoms, and those with Pr, Nd or a noble gas.", "properties": {"valence offset": {"bar": "missed, with a mean error in a change of 0.92 eV, against a bar of 0.35 and 1.76 for predicting no change", "least_change_taken_as_resolved": "0.95 eV"}, "conduction offset": {"bar": "missed, with a mean error in a change of 0.70 eV, against a bar of 0.35 and 1.42 for predicting no change", "least_change_taken_as_resolved": "0.95 eV"}}}, "known_limit": "Our DFT code often warns that a k-mesh, which is shifted off Γ, lacks the crystal's symmetry. For 107 bulk crystals with that warning, the HSE06 gaps were within 0.1 eV of VASP's. Its effect on the slabs is untested.", "warnings": ["Nothing tests how far the two crystals would react in time, or whether this interface could be grown. Other faces, endings or oxygen contents can give very different values."], "caution": "Some of these results are doubtful; see the notes after them.", "substrate": {"formula": "Li2O", "space_group": "Fm-3m", "lattice_lengths_A": [4.565, 4.565, 4.565], "face": "(111)", "cells_in_the_ending": 1, "outer_planes_before_relaxing": "Li, O at 0.7 Å, Li at 1.3 Å, Li at 2.6 Å", "on_the_relaxed_bare_face": "each element's outermost atom lies at a depth of 0.0 Å for Li and 0.6 Å for O", "hse06_gap_eV": 6.67, "r2scan_rvv10_gap_without_spin_orbit_coupling_eV": 5.72, "spin_orbit_coupling_included": false, "bare_ionisation_energy_eV": 4.97, "bare_electron_affinity_eV": -1.69}, "film": {"formula": "LaGaO3", "space_group": "Pnma", "lattice_lengths_A": [5.491, 7.771, 5.51], "face": "(110)", "cells_in_the_ending": 1, "outer_planes_before_relaxing": "LaO₂, O at 0.3 Å, Ga₂ at 1.2 Å, LaO₃ at 2.2 Å (the cut goes through a plane of La₂O₅, and leaves it partly filled, with LaO₂)", "on_the_relaxed_bare_face": "each element's outermost atom lies at a depth of 0.0 Å for O, 0.1 Å for La and 1.0 Å for Ga", "note": "The lattice lengths are the unstrained crystal's, and the bare levels the strained film's.", "hse06_gap_eV": 5.5, "r2scan_rvv10_gap_without_spin_orbit_coupling_eV": 4.46, "spin_orbit_coupling_included": true, "bare_ionisation_energy_eV": 7.04, "bare_electron_affinity_eV": 1.54}, "fit": "1 cell of LaGaO₃(110) on 6 of Li₂O(111), with [001] along [1-21], in 54.1 Å² and 216 atoms; the film is strained by +1.8% and +1.5% in the plane and −1.0% along its normal", "values": {"valence_offset_eV": -1.52, "conduction_offset_eV": -2.68, "work_of_separation_J_per_m2": 0.84, "shortest_distance_across_A": 1.89, "interface_dipole_eV": 0.55, "alignment": "staggered (type II), with the lower conduction edge in LaGaO₃ and the higher valence edge in Li₂O"}, "standard_errors": {}, "definitions": {"valence_offset_eV": "The film's valence edge less the substrate's.", "conduction_offset_eV": "The film's conduction edge less the substrate's.", "work_of_separation_J_per_m2": "The energy to part the interface into two relaxed slabs, with the film still strained.", "shortest_distance_across_A": "The shortest distance between an atom of the substrate and one of the film.", "interface_dipole_eV": "How far joining raises the film's levels against the substrate's, from where a common vacuum level puts them."}, "search": ["the learned potential PET-MAD, with D3's dispersion, relaxed 48 placings of 3 pairs of endings, and has a work of separation of 0.99 J/m² for this one", "Li₂O ends, before relaxing and in one cell of its face, in Li, O at 0.7 Å, Li at 1.3 Å, Li at 2.6 Å", "LaGaO₃ ends, before relaxing and in one cell of its face, in LaO₂, O at 0.3 Å, Ga₂ at 1.2 Å, LaO₃ at 2.2 Å (the cut goes through a plane of La₂O₅, and leaves it partly filled, with LaO₂)"], "other_endings": ["in the same DFT with LaGaO₃ ending in LaO₂, O at 0.4 Å, Ga₂ at 1.2 Å, LaO₃ at 2.2 Å (the cut goes through a plane of La₂O₅, and leaves it partly filled, with LaO₂), which ranks 0.04 J/m² behind: valence offset −0.56 eV, conduction offset −1.73 eV, dipole +1.48 eV and work of separation 0.85 J/m², with a bare ionisation energy of 7.02 eV for LaGaO₃ and O–Li nearest across (its joined cell's furthest atom, of Li, moved 1.44 Å; less sure, for a rearranged joined cell)", "in the same DFT with LaGaO₃ ending in LaO, O₂ at 0.3 Å, Ga₂ at 1.4 Å, LaO₃ at 2.4 Å (the cut goes through a plane of LaO₃, and leaves it partly filled, with LaO), which ranks 0.07 J/m² behind: valence offset −1.53 eV, conduction offset −2.69 eV, dipole +0.60 eV and work of separation 0.82 J/m², with a bare ionisation energy of 7.11 eV for LaGaO₃ and O–Li nearest across (its joined cell's furthest atom, of O, moved 0.82 Å)"], "bonding": "shortest distance across 1.89 Å (O–Li, the film's atom first); contacts within 1.17 times their covalent radii and 0.7 Å of both atoms' shortest: O–Li 5.5 per nm² at 1.89–1.92 Å, La–O 1.8 per nm² at 2.28 Å", "structure": {"cell_A": [[0.0, 5.591, 0.0], [-9.683, 0.0, 0.0], [0.0, 0.0, 51.84]], "symbols": "Li O Li Li O Li Li O Li Li O Li Li O Li Li O Li Li O Li Li O Li Li O Li Li O Li Li O Li Li O Li Li O Li Li O Li Li O Li Li O Li Li O Li Li O Li Li O Li Li O Li Li O Li Li O Li Li O Li Li O Li Li O Li Li O Li Li O Li Li O Li Li O Li Li O Li Li O Li Li O Li Li O Li Li O Li Li O Li Li O Li Li O Li Li O Li Li O Li Li O Li Li O Li Li O Li O O La O Ga Ga O La O O O O La O Ga Ga O La O O O O La O Ga Ga O La O O O O La O Ga Ga O La O O O O La O Ga Ga O La O O O O La O Ga Ga O La O O O O La O Ga Ga O La O O O O La O Ga Ga O La O O O O La O Ga Ga O La O O", "substrate_atoms": 126, "positions_from_the_learned_potential_A": [[-6.45, 1.86, 6.53], [-8.07, 2.79, 7.16], [-4.84, 0.93, 7.82], [-8.07, 2.79, 9.13], [-4.84, 0.93, 9.79], [-6.45, 1.86, 10.43], [-4.84, 0.93, 11.74], [-6.46, 1.86, 12.4], [-8.07, 2.8, 13.06], [-6.46, 1.86, 14.38], [-8.07, 2.8, 15.03], [-4.84, 0.93, 15.69], [-8.07, 2.8, 17.01], [-4.84, 0.93, 17.67], [-6.46, 1.86, 18.33], [-4.83, 0.93, 19.63], [-6.46, 1.86, 20.26], [-8.09, 2.77, 20.95], [-6.45, 1.88, 22.22], [-6.45, 5.58, 22.85], [-4.89, 0.9, 23.53], [-8.07, 4.66, 6.53], [-9.68, 5.59, 7.16], [-6.45, 3.73, 7.82], [-9.68, 5.59, 9.13], [-6.45, 3.73, 9.79], [-8.07, 4.66, 10.43], [-6.46, 3.73, 11.74], [-8.07, 4.66, 12.4], [0.0, 5.59, 13.06], [-8.07, 4.66, 14.38], [0.0, 5.59, 15.03], [-6.46, 3.73, 15.69], [0.0, 5.59, 17.01], [-6.46, 3.73, 17.67], [-8.07, 4.66, 18.33], [-6.46, 3.72, 19.63], [-8.07, 4.67, 20.25], [-0.02, 0.03, 20.99], [-8.03, 4.68, 22.16], [-8.02, 2.81, 22.87], [-6.46, 3.74, 23.5], [-3.23, 1.86, 6.53], [-4.84, 2.79, 7.16], [-1.61, 0.93, 7.82], [-4.84, 2.79, 9.13], [-1.61, 0.93, 9.79], [-3.23, 1.86, 10.43], [-1.61, 0.93, 11.74], [-3.23, 1.86, 12.4], [-4.84, 2.8, 13.06], [-3.23, 1.86, 14.38], [-4.84, 2.8, 15.03], [-1.61, 0.93, 15.69], [-4.84, 2.8, 17.01], [-1.61, 0.93, 17.67], [-3.23, 1.86, 18.33], [-1.61, 0.92, 19.64], [-3.2, 1.88, 20.3], [-4.82, 2.78, 20.94], [-3.23, 1.9, 22.41], [-3.27, 5.58, 22.86], [-1.63, 0.58, 23.72], [-4.84, 4.66, 6.53], [-6.45, 5.59, 7.16], [-3.22, 3.73, 7.82], [-6.46, 5.59, 9.13], [-3.22, 3.73, 9.79], [-4.84, 4.66, 10.43], [-3.23, 3.73, 11.74], [-4.84, 4.66, 12.4], [-6.46, 5.59, 13.06], [-4.84, 4.66, 14.38], [-6.46, 5.59, 15.03], [-3.23, 3.73, 15.69], [-6.46, 5.59, 17.01], [-3.23, 3.73, 17.67], [-4.84, 4.66, 18.33], [-3.23, 3.74, 19.64], [-4.84, 4.66, 20.25], [-6.46, 0.02, 20.89], [-4.88, 4.68, 22.14], [-4.89, 2.8, 22.87], [-3.7, 3.98, 23.75], [-9.68, 1.86, 6.53], [-1.61, 2.79, 7.16], [-8.06, 0.93, 7.82], [-1.61, 2.79, 9.13], [-8.06, 0.93, 9.79], [-9.68, 1.86, 10.43], [-8.07, 0.93, 11.74], [-0.0, 1.86, 12.4], [-1.61, 2.8, 13.06], [-0.0, 1.86, 14.38], [-1.61, 2.8, 15.03], [-8.07, 0.93, 15.69], [-1.61, 2.8, 17.01], [-8.07, 0.93, 17.67], [-0.0, 1.86, 18.33], [-8.09, 0.93, 19.63], [-0.03, 1.88, 20.3], [-1.62, 2.77, 20.88], [-0.01, 1.91, 22.43], [-9.63, 0.01, 22.89], [-8.0, 0.93, 23.51], [-1.61, 4.66, 6.53], [-3.23, 5.59, 7.16], [-9.68, 3.73, 7.82], [-3.23, 5.59, 9.13], [-9.68, 3.73, 9.79], [-1.61, 4.66, 10.43], [-0.0, 3.73, 11.74], [-1.61, 4.66, 12.4], [-3.23, 5.59, 13.06], [-1.61, 4.66, 14.38], [-3.23, 5.59, 15.03], [-0.0, 3.73, 15.69], [-3.23, 5.59, 17.01], [-0.0, 3.73, 17.67], [-1.61, 4.66, 18.33], [-9.68, 3.75, 19.64], [-1.61, 4.63, 20.31], [-3.2, 0.02, 20.97], [-1.61, 4.56, 22.34], [-1.63, 2.78, 23.27], [-9.2, 3.98, 23.8], [-3.78, 2.12, 45.09], [-1.88, 5.37, 45.31], [-1.71, 3.1, 45.18], [-9.23, 1.98, 45.15], [-8.22, 2.99, 44.05], [-3.22, 0.48, 44.26], [-7.06, 4.34, 43.61], [-4.93, 2.96, 43.2], [-2.05, 1.47, 43.08], [-0.1, 3.59, 43.12], [-4.79, 0.49, 43.11], [-2.87, 4.18, 43.09], [-9.65, 0.37, 43.19], [-7.47, 1.67, 42.92], [-6.5, 0.14, 42.17], [-1.67, 3.06, 42.0], [-5.57, 4.29, 41.18], [-3.36, 0.16, 41.04], [-0.47, 1.81, 40.97], [-8.15, 5.38, 41.06], [-3.26, 2.6, 40.89], [-1.24, 4.57, 40.84], [-8.01, 2.97, 40.8], [-5.85, 1.48, 40.73], [-4.87, 2.99, 39.84], [-0.03, 0.2, 39.84], [-3.89, 4.52, 39.01], [-1.72, 3.03, 38.83], [-8.57, 1.45, 38.78], [-6.5, 3.37, 38.76], [-1.59, 0.58, 38.68], [-9.23, 4.23, 38.7], [-6.43, 0.22, 38.64], [-4.22, 1.72, 38.47], [-3.26, 0.2, 37.62], [-8.1, 2.99, 37.63], [-2.31, 4.26, 36.78], [-0.1, 0.17, 36.61], [-6.97, 1.75, 36.55], [-4.93, 5.4, 36.57], [-0.03, 2.61, 36.49], [-7.64, 4.53, 36.47], [-4.8, 2.96, 36.43], [-2.64, 1.46, 36.24], [-1.65, 2.99, 35.41], [-6.49, 0.2, 35.4], [-0.66, 4.52, 34.57], [-8.18, 3.03, 34.39], [-5.35, 1.45, 34.34], [-3.27, 3.37, 34.32], [-8.05, 0.58, 34.24], [-6.01, 4.23, 34.26], [-3.2, 0.22, 34.2], [-0.99, 1.72, 34.03], [-0.04, 0.2, 33.18], [-4.88, 2.99, 33.19], [-8.76, 4.26, 32.34], [-6.56, 0.17, 32.17], [-3.75, 1.75, 32.11], [-1.7, 5.4, 32.13], [-6.48, 2.61, 32.05], [-4.41, 4.53, 32.03], [-1.58, 2.96, 31.99], [-9.09, 1.46, 31.8], [-8.1, 2.99, 30.98], [-3.26, 0.18, 30.93], [-7.13, 4.5, 30.08], [-4.97, 3.02, 30.02], [-2.06, 1.38, 29.93], [-0.03, 3.34, 29.9], [-4.82, 0.59, 29.72], [-2.82, 4.15, 29.86], [-9.61, 0.21, 29.79], [-7.39, 1.7, 29.61], [-6.48, 0.25, 28.63], [-1.64, 2.91, 28.8], [-5.54, 4.3, 27.89], [-3.32, 0.04, 27.61], [-0.41, 1.76, 27.68], [-8.2, 5.47, 27.72], [-3.24, 2.42, 27.69], [-1.23, 4.51, 27.79], [-8.07, 3.04, 27.63], [-5.96, 1.62, 27.13], [-4.8, 2.99, 26.76], [-0.14, 5.56, 26.61], [-3.87, 4.03, 25.62], [-1.65, 2.91, 25.57], [-1.62, 0.53, 25.63], [-9.21, 3.98, 25.7]], "relaxed_positions_A": [[-6.45, 1.86, 6.53], [-8.07, 2.79, 7.16], [-4.84, 0.93, 7.82], [-8.07, 2.79, 9.13], [-4.84, 0.93, 9.79], [-6.45, 1.86, 10.43], [-4.84, 0.93, 11.74], [-6.46, 1.86, 12.4], [-8.07, 2.8, 13.06], [-6.46, 1.86, 14.38], [-8.07, 2.8, 15.03], [-4.84, 0.93, 15.69], [-8.07, 2.8, 17.01], [-4.84, 0.93, 17.67], [-6.46, 1.86, 18.33], [-4.83, 0.93, 19.63], [-6.46, 1.86, 20.27], [-8.09, 2.77, 20.96], [-6.45, 1.88, 22.23], [-6.46, 5.58, 22.87], [-4.89, 0.91, 23.55], [-8.07, 4.66, 6.53], [-9.68, 5.59, 7.16], [-6.45, 3.73, 7.82], [-9.68, 5.59, 9.13], [-6.45, 3.73, 9.79], [-8.07, 4.66, 10.43], [-6.46, 3.73, 11.74], [-8.07, 4.66, 12.4], [0.0, 5.59, 13.06], [-8.07, 4.66, 14.38], [0.0, 5.59, 15.03], [-6.46, 3.73, 15.69], [0.0, 5.59, 17.01], [-6.46, 3.73, 17.67], [-8.07, 4.66, 18.33], [-6.46, 3.72, 19.64], [-8.07, 4.66, 20.27], [-0.03, 0.03, 21.0], [-8.04, 4.67, 22.17], [-8.03, 2.8, 22.91], [-6.45, 3.74, 23.54], [-3.23, 1.86, 6.53], [-4.84, 2.79, 7.16], [-1.61, 0.93, 7.82], [-4.84, 2.79, 9.13], [-1.61, 0.93, 9.79], [-3.23, 1.86, 10.43], [-1.61, 0.93, 11.74], [-3.23, 1.86, 12.4], [-4.84, 2.8, 13.06], [-3.23, 1.86, 14.38], [-4.84, 2.8, 15.03], [-1.61, 0.93, 15.69], [-4.84, 2.8, 17.01], [-1.61, 0.93, 17.67], [-3.23, 1.86, 18.33], [-1.61, 0.91, 19.64], [-3.2, 1.88, 20.31], [-4.82, 2.77, 20.95], [-3.21, 1.91, 22.42], [-3.27, 5.6, 22.89], [-1.63, 0.6, 23.76], [-4.84, 4.66, 6.53], [-6.45, 5.59, 7.16], [-3.22, 3.73, 7.82], [-6.46, 5.59, 9.13], [-3.22, 3.73, 9.79], [-4.84, 4.66, 10.43], [-3.23, 3.73, 11.74], [-4.84, 4.66, 12.4], [-6.46, 5.59, 13.06], [-4.84, 4.66, 14.38], [-6.46, 5.59, 15.03], [-3.23, 3.73, 15.69], [-6.46, 5.59, 17.01], [-3.23, 3.73, 17.67], [-4.84, 4.66, 18.33], [-3.24, 3.75, 19.64], [-4.84, 4.66, 20.26], [-6.46, 0.02, 20.9], [-4.88, 4.68, 22.16], [-4.89, 2.8, 22.9], [-3.7, 3.98, 23.79], [-9.68, 1.86, 6.53], [-1.61, 2.79, 7.16], [-8.06, 0.93, 7.82], [-1.61, 2.79, 9.13], [-8.06, 0.93, 9.79], [-9.68, 1.86, 10.43], [-8.07, 0.93, 11.74], [0.0, 1.86, 12.4], [-1.61, 2.8, 13.06], [0.0, 1.86, 14.38], [-1.61, 2.8, 15.03], [-8.07, 0.93, 15.69], [-1.61, 2.8, 17.01], [-8.07, 0.93, 17.67], [0.0, 1.86, 18.33], [-8.09, 0.93, 19.64], [-0.03, 1.88, 20.32], [-1.62, 2.78, 20.87], [-0.03, 1.92, 22.43], [-9.64, 0.01, 22.92], [-8.01, 0.93, 23.52], [-1.61, 4.66, 6.53], [-3.23, 5.59, 7.16], [-9.68, 3.73, 7.82], [-3.23, 5.59, 9.13], [-9.68, 3.73, 9.79], [-1.61, 4.66, 10.43], [0.0, 3.73, 11.74], [-1.61, 4.66, 12.4], [-3.23, 5.59, 13.06], [-1.61, 4.66, 14.38], [-3.23, 5.59, 15.03], [0.0, 3.73, 15.69], [-3.23, 5.59, 17.01], [0.0, 3.73, 17.67], [-1.61, 4.66, 18.33], [-9.67, 3.75, 19.65], [-1.61, 4.63, 20.33], [-3.2, 0.03, 20.99], [-1.61, 4.55, 22.36], [-1.63, 2.78, 23.3], [-9.2, 3.98, 23.84], [-3.77, 2.11, 45.14], [-1.87, 5.36, 45.36], [-1.69, 3.09, 45.24], [-9.22, 1.97, 45.21], [-8.21, 2.98, 44.1], [-3.21, 0.47, 44.32], [-7.05, 4.33, 43.66], [-4.92, 2.95, 43.25], [-2.03, 1.46, 43.14], [-0.09, 3.58, 43.18], [-4.77, 0.48, 43.17], [-2.86, 4.17, 43.15], [-9.64, 0.36, 43.24], [-7.46, 1.66, 42.97], [-6.49, 0.13, 42.22], [-1.66, 3.06, 42.05], [-5.56, 4.28, 41.24], [-3.35, 0.15, 41.1], [-0.46, 1.8, 41.03], [-8.14, 5.37, 41.11], [-3.25, 2.59, 40.95], [-1.23, 4.56, 40.89], [-8.0, 2.96, 40.86], [-5.84, 1.47, 40.79], [-4.86, 2.98, 39.9], [-0.02, 0.19, 39.9], [-3.88, 4.51, 39.07], [-1.71, 3.02, 38.88], [-8.56, 1.44, 38.84], [-6.49, 3.36, 38.82], [-1.58, 0.57, 38.73], [-9.22, 4.22, 38.76], [-6.42, 0.21, 38.7], [-4.21, 1.71, 38.53], [-3.25, 0.19, 37.68], [-8.09, 2.98, 37.68], [-2.3, 4.25, 36.83], [-0.09, 0.16, 36.66], [-6.96, 1.74, 36.61], [-4.92, 5.39, 36.63], [-0.02, 2.6, 36.54], [-7.63, 4.53, 36.52], [-4.79, 2.95, 36.48], [-2.63, 1.45, 36.29], [-1.64, 2.98, 35.46], [-6.48, 0.19, 35.46], [-0.65, 4.51, 34.63], [-8.17, 3.02, 34.44], [-5.34, 1.44, 34.4], [-3.26, 3.36, 34.38], [-8.04, 0.57, 34.29], [-6.0, 4.22, 34.32], [-3.19, 0.21, 34.26], [-0.98, 1.71, 34.09], [-0.03, 0.19, 33.24], [-4.87, 2.98, 33.24], [-8.75, 4.25, 32.39], [-6.55, 0.16, 32.22], [-3.74, 1.74, 32.17], [-1.69, 5.39, 32.19], [-6.47, 2.6, 32.1], [-4.4, 4.53, 32.08], [-1.57, 2.95, 32.04], [-9.08, 1.45, 31.86], [-8.09, 2.98, 31.03], [-3.25, 0.17, 30.99], [-7.13, 4.5, 30.15], [-4.96, 3.0, 30.06], [-2.06, 1.38, 29.98], [-0.03, 3.34, 29.96], [-4.83, 0.59, 29.79], [-2.82, 4.15, 29.91], [-9.61, 0.2, 29.85], [-7.39, 1.7, 29.67], [-6.49, 0.24, 28.7], [-1.63, 2.9, 28.85], [-5.52, 4.31, 27.95], [-3.31, 0.04, 27.68], [-0.4, 1.75, 27.73], [-8.19, 5.46, 27.78], [-3.24, 2.41, 27.75], [-1.23, 4.51, 27.84], [-8.05, 3.03, 27.67], [-5.95, 1.63, 27.21], [-4.79, 2.99, 26.82], [-0.13, 5.55, 26.66], [-3.85, 4.02, 25.68], [-1.64, 2.9, 25.58], [-1.61, 0.53, 25.67], [-9.21, 3.98, 25.75]], "largest_force_eV_per_A": 0.041}, "notes_on_the_results": {"warnings": ["LaGaO₃'s bare levels, and so the dipole, are those of its partly filled plane, and may be far from a real surface's. So may the line-up, where the crystals hardly bond."]}, "run_times": ["structure search with the learned potential PET-MAD and D3 (216 atoms): 938 s on 16 vCPUs (AMD EPYC).", "r²SCAN+rVV10 potentials and edges of a bulk crystal in our DFT code, 2 runs (3 to 20 atoms): 4 to 6 s each on 16 vCPUs (AMD EPYC).", "HSE06 band edges of a bulk crystal in our DFT code (3 atoms): 4 s on 16 vCPUs (AMD EPYC).", "HSE06 band edges of a bulk crystal in our DFT code (20 atoms): 12 s on 60 vCPUs (AMD EPYC).", "r²SCAN+rVV10 relaxation of a slab in our DFT code, 7 runs (90 to 216 atoms): 35 to 1,147 s each on 16 vCPUs (AMD EPYC, Intel Xeon).", "r²SCAN+rVV10 single point of a slab in our DFT code, 7 runs (90 to 216 atoms): 14 to 309 s each on 16 vCPUs (AMD EPYC, Intel Xeon)."]}